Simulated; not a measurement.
{"formula": "TaWSe4", "space_group": "P-6m2", "property": "magnetic ground state among collinear orders", "method": {"name": "r²SCAN+rVV10", "program": "dft", "known_error": "On metals with no moment on V to Ni or in an f shell in our tests, it told rightly whether a magnet has a net moment or is an antiferromagnet in 4 of 7, gave moments to 7 of 18 that have no magnetic order, and made weak magnets' moments several times too large. Its competing phases and elements may have used any of our builds. Put on one zero, their energies agreed within 0.13 meV per atom in nine of ten, but about one magnetic run in fifty ended in another state."}, "notes": ["The moments are spins alone, and a site's is that within a sphere whose radius is about 0.4 of its atom's shortest bond.", "The values with spin–orbit coupling rest on a further run, with no atom moved and the spins started along c. All the others leave it out.", "The magnetic orders were compared without spin–orbit coupling, which is strong on Ta, and can change which is lowest.", "r²SCAN+rVV10 can give a metal moments that are too large, or that the real one lacks, and can choose the wrong order."], "caution": "Some of these results are doubtful; see the notes after them.", "values": {"magnetic_order": "ferromagnetic", "kind_of_order_is_decided_in_this_method": false, "net_moment_μB_per_formula_unit": 0.71, "magnetisation_T": 0.064, "site_moments_μB": {"Ta": 0.34}, "spin_polarisation_at_fermi_level_percent": -29, "with_spin_orbit": {"sizes_of_spin_moments_μB": {"Ta": 0.3}, "net_spin_moment_μB_per_formula_unit": 0.61}, "without_it_on_the_same_k_points": {"sizes_of_spin_moments_μB": {"Ta": 0.37}, "net_spin_moment_μB_per_formula_unit": 0.76}, "list_of_orders": [{"order": "spins opposed in all of the Ta–Ta pairs at 13.07 Å", "energy_meV_per_magnetic_atom": -0.1}, {"order": "spins opposed in half of the Ta–Ta pairs at 13.07 Å", "energy_meV_per_magnetic_atom": 0.0}, {"order": "parallel spins", "energy_meV_per_magnetic_atom": 0}, {"order": "no moments", "energy_meV_per_magnetic_atom": 26}]}, "structure": {"cell": {"a": 3.377, "c": 13.055}, "sites": [["Ta", "1a", 0, 0, 0], ["W", "1d", "1/3", "2/3", 0.5], ["Se", "2g", 0, 0, 0.3745], ["Se", "2h", "1/3", "2/3", 0.1295]], "relaxed_in": "r²SCAN+rVV10", "starting_structure": "a guess, made by putting other elements into a structure that a learned potential had relaxed, and scaling its cell"}, "ground_state": {"method": "r²SCAN+rVV10", "program": "dft", "energy_above_hull_meV_per_atom": 15}, "notes_on_the_results": {"notes": ["By their coarse meshes of k-points, the list's energies can be several meV off.", "The polarisation is averaged over about 0.1 eV, and is negative since it favours the minority spin.", "Another structure of this formula, one from our own calculations in space group Pm, lies 15 meV per atom below the crystal.", "The magnetic order is undecided, since the lowest states are too close to rank with confidence. One of them has opposed spins and no net moment, and the values are for another.", "This is the lowest state found from nine collinear starts. The list's distances and energies, per Ta, are from rougher runs with fewer k-points, on the structure relaxed from parallel spins. With the two compared states relaxed and with the full k-points, the best other state lies within 0.1 meV per Ta of it."]}}